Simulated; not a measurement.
{"series": "Reactions of TiBr4 in the gas: abstraction at Ti–Br", "what_changes": "the other molecule", "about": "These values are gathered from the members' own records, and the series may have further members that aren't given here. A pair of members is compared in the methods that have both. The methods disagree on it if two put it in opposite orders, each by more than any stated margin, and it's otherwise too close to tell if one is within that margin. Signs are counted likewise. A percentage is null where the mean size is within the margin. Agreement between methods doesn't show that they're right.", "quantities": [{"quantity": "the reaction's enthalpy at 298 K, in kJ/mol", "methods_and_checks": ["Single points in def2-TZVPD in PySCF, on ωB97X-D3(BJ) structures (or in a few cases ωB97X-V's) that the learned potential OrbMol-v2 proposed, with harmonic thermal terms. Each is one reaction of free molecules in the gas, which was listed by rule, and the pair may react faster in another way. Against measurements on small molecules, ωB97M-V missed three of our five marks. Its reaction enthalpies are off by 7 kJ/mol on average (8%) in 27 cases with no transition metal, which passed, and by 20 (24%) in 14 with one, which missed. Its 16 rates of abstraction are off threefold on average, which passed. Its 12 other rates are off twentyfold, and their changes between like cases by 106%, which missed. The worst are its only two of transition metals: Ti(NMe2)4 with NH3 is ten million times too slow, for no known reason, and Fe(CO)4 with H2, which changes spin, 20,000 times too fast. Its 20 activation energies are off by 7 kJ/mol (42%), which missed. In that order CCSD(T), which lacks that Ti case, is off by 6%, 16%, elevenfold, eightfold and 21%. Four more cases have no calculated rate. Nearly all the rates are of silanes and germanes, and none is of Mo, W, Ru, Rh or Ir, nor of an exchange between centres, a silylation, an addition to an oxo or a transfer of O."], "members": [{"member": "TiBr4 + CH3 → TiBr3 + CH3Br", "ωB97M-V": -21.1, "PW6B95-D3(BJ)": 0.4, "PBE0-D3(BJ)": 6.5, "r²SCAN-D4": 55.4}, {"member": "TiBr4 + GeH3 → TiBr3 + GeH3Br", "ωB97M-V": -73.5, "PW6B95-D3(BJ)": -54.0, "PBE0-D3(BJ)": -48.7, "r²SCAN-D4": -10.0}, {"member": "TiBr4 + H → TiBr3 + HBr", "ωB97M-V": -89.2, "PW6B95-D3(BJ)": -65.6, "PBE0-D3(BJ)": -57.5, "r²SCAN-D4": -27.7}, {"member": "TiBr4 + SiCl3 → TiBr3 + SiBrCl3", "note": "Its own record has doubts.", "ωB97M-V": -114.5, "PW6B95-D3(BJ)": -80.5, "PBE0-D3(BJ)": -75.6, "r²SCAN-D4": -36.8}, {"member": "TiBr4 + SiH3 → TiBr3 + SiH3Br", "ωB97M-V": -116.3, "PW6B95-D3(BJ)": -88.8, "PBE0-D3(BJ)": -80.3, "r²SCAN-D4": -41.7}], "agreement": {"margin": 4.0, "all methods": {"on_each_member's_sign": {"agree": 4, "disagree": 1}, "on_each_pair's_order": {"agree": 9, "disagree": 0, "too_close_to_tell": 1}}, "PW6B95-D3(BJ) against ωB97M-V": {"on_each_member's_sign": {"agree": 4, "disagree": 0, "too_close_to_tell": 1}, "on_each_pair's_order": {"agree": 9, "disagree": 0, "too_close_to_tell": 1}, "mean_difference": 25.2, "mean_absolute_difference_as_percent_of_the_mean_size": 30.4, "mean_absolute_difference_in_changes_between_members_as_percent_of_their_mean_size": 15.1}, "PBE0-D3(BJ) against ωB97M-V": {"on_each_member's_sign": {"agree": 4, "disagree": 1}, "on_each_pair's_order": {"agree": 9, "disagree": 0, "too_close_to_tell": 1}, "mean_difference": 31.8, "mean_absolute_difference_as_percent_of_the_mean_size": 38.4, "mean_absolute_difference_in_changes_between_members_as_percent_of_their_mean_size": 15.8}, "r²SCAN-D4 against ωB97M-V": {"on_each_member's_sign": {"agree": 4, "disagree": 1}, "on_each_pair's_order": {"agree": 9, "disagree": 0, "too_close_to_tell": 1}, "mean_difference": 70.8, "mean_absolute_difference_as_percent_of_the_mean_size": 85.3, "mean_absolute_difference_in_changes_between_members_as_percent_of_their_mean_size": 19.6}}}, {"quantity": "the enthalpy of the fastest path's highest saddle over the free reactants at 298 K, in kJ/mol", "methods_and_checks": ["Single points in def2-TZVPD in PySCF, on ωB97X-D3(BJ) structures (or in a few cases ωB97X-V's) that the learned potential OrbMol-v2 proposed, with harmonic thermal terms. Each is one reaction of free molecules in the gas, which was listed by rule, and the pair may react faster in another way. Against measurements on small molecules, ωB97M-V missed three of our five marks. Its reaction enthalpies are off by 7 kJ/mol on average (8%) in 27 cases with no transition metal, which passed, and by 20 (24%) in 14 with one, which missed. Its 16 rates of abstraction are off threefold on average, which passed. Its 12 other rates are off twentyfold, and their changes between like cases by 106%, which missed. The worst are its only two of transition metals: Ti(NMe2)4 with NH3 is ten million times too slow, for no known reason, and Fe(CO)4 with H2, which changes spin, 20,000 times too fast. Its 20 activation energies are off by 7 kJ/mol (42%), which missed. In that order CCSD(T), which lacks that Ti case, is off by 6%, 16%, elevenfold, eightfold and 21%. Four more cases have no calculated rate. Nearly all the rates are of silanes and germanes, and none is of Mo, W, Ru, Rh or Ir, nor of an exchange between centres, a silylation, an addition to an oxo or a transfer of O."], "members": [{"member": "TiBr4 + CH3 → TiBr3 + CH3Br", "ωB97M-V": 30.9, "PW6B95-D3(BJ)": 17.3, "PBE0-D3(BJ)": 16.3, "r²SCAN-D4": 16.8}, {"member": "TiBr4 + H → TiBr3 + HBr", "ωB97M-V": 23.1, "PW6B95-D3(BJ)": 12.3, "PBE0-D3(BJ)": 9.1, "r²SCAN-D4": -3.4}], "agreement": {"margin": 4.0, "all methods": {"on_each_member's_sign": {"agree": 1, "disagree": 0, "too_close_to_tell": 1}, "on_each_pair's_order": {"agree": 1, "disagree": 0}}, "PW6B95-D3(BJ) against ωB97M-V": {"on_each_member's_sign": {"agree": 2, "disagree": 0}, "on_each_pair's_order": {"agree": 1, "disagree": 0}, "mean_difference": -12.2, "mean_absolute_difference_as_percent_of_the_mean_size": 45.2, "mean_absolute_difference_in_changes_between_members_as_percent_of_their_mean_size": 35.9}, "PBE0-D3(BJ) against ωB97M-V": {"on_each_member's_sign": {"agree": 2, "disagree": 0}, "on_each_pair's_order": {"agree": 1, "disagree": 0}, "mean_difference": -14.3, "mean_absolute_difference_as_percent_of_the_mean_size": 53.0, "mean_absolute_difference_in_changes_between_members_as_percent_of_their_mean_size": 7.7}, "r²SCAN-D4 against ωB97M-V": {"on_each_member's_sign": {"agree": 1, "disagree": 0, "too_close_to_tell": 1}, "on_each_pair's_order": {"agree": 1, "disagree": 0}, "mean_difference": -20.3, "mean_absolute_difference_as_percent_of_the_mean_size": 75.2, "mean_absolute_difference_in_changes_between_members_as_percent_of_their_mean_size": 159.0}}}]}